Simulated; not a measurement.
{"material": "Pm-3m CuAu₃(111) on Fd-3m Si(111)", "family": "metals on semiconductors and insulators", "design": {"substrate": "Si", "film": "CuAu3", "fit": 1}, "method": "One abrupt interface between two stoichiometric slabs in vacuum, at 0 K, with the film strained to the substrate. Indices are on the axes of each space group's standard setting. Each crystal was relaxed beforehand in r²SCAN+rVV10 in VASP. The learned potential PET-MAD ranked its faces and endings, and with D3 chose the arrangement, and but for magnetic metals and some other magnets set the film's thinning and inner displacements and each slab's far face, which DFT holds as they are. r²SCAN+rVV10 in our DFT code (PAW, 480 eV, dipole correction) relaxed up to 6 Å on each side of the interface, and the same atoms of each slab alone, for up to three pairs of endings. The values are those of the pair with the highest work of separation less the cost of its two cuts, which is the potential's less what the bare slabs gain in DFT. Band edges are those of the unstrained bulk crystals in HSE06, plus any spin–orbit shift from r²SCAN in VASP, lined up by the atoms' potentials in each slab's middle, and followed to the interface along any field there.", "check_against_measurements": {"summary": "The barriers were compared with published measurements on 249 pairs, whatever face was measured and with a pair's two barriers related by its measured gap, and were 0.45 eV off for electrons and 0.53 for holes (root mean square), with the largest misses on wide gaps. Their differences between two substrates under one metal beat predicting none, though for electrons only narrowly without the gaps of over 5 eV, but those between two metals on one substrate didn't: they were 0.44 eV off against 0.38, though 70% of those measured at 0.2 eV or more had the right sign. The works were compared with those of 62 pairs, mostly from liquid drops on ceramics or glass and then raised by 28% (the median by which the solid metals' calculated surface energies exceed their liquids' measured surface tensions), and were 0.76 J/m² too high on average, most of all on nitrides, SiC and diamond, and their differences were worse than predicting none (1.04 against 0.54 J/m²). The dipole is unchecked. Where two metals' barriers were calculated to differ by 0.65 eV or more, the measured difference was typically a third of that, so a ranking of metals is the calculation's, and may not hold in real contacts. The 25 electron barriers that were calculated at 0.6 eV or less, with 1.5 eV or more for holes, were 0.5 eV too low on average. About a fifth of the library was added after this comparison: most of its magnets, ordered alloys and semimetals, every crystal of over 24 atoms, and those with Pr, Nd or a noble gas. Eleven electron barriers with those metals, seven of them Cr's, were then 0.77 eV off, or 0.43 without Cr on BN, which was 2.2 eV too low. Three more were stopped unfinished.", "properties": {"electron barrier": {"bar": "missed, with an error in a change of substrate of 0.63 eV, against a bar of 0.40 and 1.31 for predicting no change", "least_change_taken_as_resolved": "0.65 eV"}, "hole barrier": {"bar": "missed, with an error in a change of substrate of 0.80 eV, against a bar of 0.40 and 1.71 for predicting no change", "least_change_taken_as_resolved": "0.8 eV"}}, "failed": {"a barrier's change between two metals on one substrate": "an error of 0.44 eV, against a bar of 0.40 and 0.38 for predicting no change", "work of separation": "an error in a change of 1.04 J/m², against a bar of 0.45 and 0.54 for predicting no change"}}, "warnings": ["Nothing tests how far the two crystals would react in time, or whether this interface could be grown. Other faces, endings or oxygen contents can give very different values."], "caution": "Some of these results are doubtful; see the notes after them.", "substrate": {"formula": "Si", "space_group": "Fd-3m", "lattice_lengths_A": [5.431, 5.431, 5.431], "face": "(111)", "cells_in_the_ending": 1, "outer_planes_before_relaxing": "Si, Si at 0.8 Å", "hse06_gap_eV": 1.12, "r2scan_rvv10_gap_without_spin_orbit_coupling_eV": 0.72, "spin_orbit_coupling_included": false}, "film": {"formula": "CuAu3", "space_group": "Pm-3m", "lattice_lengths_A": [3.999, 3.999, 3.999], "face": "(111)", "cells_in_the_ending": 1, "outer_planes_before_relaxing": "CuAu₃, CuAu₃ at 2.3 Å", "on_the_relaxed_bare_face": "each element's outermost atom lies at a depth of 0.0 Å for Au and 0.2 Å for Cu", "note": "The lattice lengths are the unstrained crystal's, and the bare levels the strained film's.", "bare_work_function_eV": 5.09}, "fit": "4 cells of CuAu₃(111) on 9 of Si(111), with [1-10] along [10-1], in 114.9 Å² and 233 atoms; the film is strained by +1.9% and +1.9% in the plane and −1.8% along its normal", "values": {"electron_barrier_eV": 0.74, "hole_barrier_eV": 0.38, "shortest_distance_across_A": 2.38}, "standard_errors": {}, "definitions": {"electron_barrier_eV": "The substrate's conduction edge less the Fermi level.", "hole_barrier_eV": "The Fermi level less the substrate's valence edge.", "shortest_distance_across_A": "The shortest distance between an atom of the substrate and one of the film."}, "search": ["the learned potential PET-MAD, with D3's dispersion, relaxed 32 placings, and has a work of separation of 2.51 J/m² for this one", "Si ends, before relaxing and in one cell of its face, in Si, Si at 0.8 Å", "CuAu₃ ends, before relaxing and in one cell of its face, in CuAu₃, CuAu₃ at 2.3 Å", "the far face of Si, away from the interface, is capped with hydrogen, which the count of atoms includes"], "bonding": "shortest distance across 2.38 Å (Au–Si, the film's atom first); contacts within 1.17 times their covalent radii and 0.7 Å of both atoms' shortest: Au–Si 13.0 per nm² at 2.38–2.86 Å, Cu–Si 2.6 per nm² at 2.40–2.42 Å", "structure": {"cell_A": [[11.521, 0.0, 0.0], [-5.76, 9.977, 0.0], [0.0, 0.0, 50.4]], "symbols": "Si Si Si Si Si Si Si Si Si Si Si Si Si Si Si Si H Si Si Si Si Si Si Si Si Si Si Si Si Si Si Si Si H Si Si Si Si Si Si Si Si Si Si Si Si Si Si Si Si H Si Si Si Si Si Si Si Si Si Si Si Si Si Si Si Si H Si Si Si Si Si Si Si Si Si Si Si Si Si Si Si Si H Si Si Si Si Si Si Si Si Si Si Si Si Si Si Si Si H Si Si Si Si Si Si Si Si Si Si Si Si Si Si Si Si H Si Si Si Si Si Si Si Si Si Si Si Si Si Si Si Si H Si Si Si Si Si Si Si Si Si Si Si Si Si Si Si Si H Cu Au Au Au Cu Au Au Au Cu Au Au Au Cu Au Au Au Cu Au Au Au Cu Au Au Au Cu Au Au Au Cu Au Au Au Cu Au Au Au Cu Au Au Au Cu Au Au Au Cu Au Au Au Cu Au Au Au Cu Au Au Au Cu Au Au Au Cu Au Au Au Cu Au Au Au Cu Au Au Au Cu Au Au Au Cu Au Au Au", "substrate_atoms": 153, "positions_from_the_learned_potential_A": [[0.01, 0.0, 8.93], [1.93, 1.11, 9.69], [1.93, 1.11, 12.04], [0.01, 2.22, 12.82], [-0.0, 2.22, 15.16], [0.0, 0.0, 15.95], [0.0, 0.0, 18.3], [1.92, 1.11, 19.08], [1.92, 1.11, 21.44], [0.0, 2.22, 22.22], [0.0, 2.22, 24.57], [0.0, 0.0, 25.36], [5.75, 9.97, 27.71], [1.9, 1.1, 28.51], [1.9, 1.1, 30.9], [-0.01, 2.25, 31.69], [0.01, 0.01, 7.44], [-1.91, 3.33, 8.93], [0.01, 4.44, 9.69], [0.01, 4.44, 12.04], [-1.91, 5.55, 12.82], [-1.92, 5.54, 15.16], [-1.92, 3.33, 15.95], [-1.92, 3.33, 18.3], [-0.0, 4.43, 19.08], [-0.0, 4.43, 21.44], [-1.92, 5.54, 22.22], [-1.92, 5.54, 24.57], [-1.92, 3.33, 25.36], [9.6, 3.31, 27.71], [-0.01, 4.44, 28.47], [-0.01, 4.45, 30.83], [-1.92, 5.54, 31.72], [-1.91, 3.33, 7.44], [-3.83, 6.66, 8.93], [-1.91, 7.76, 9.69], [-1.91, 7.76, 12.04], [-3.83, 8.87, 12.82], [-3.84, 8.87, 15.16], [-3.84, 6.65, 15.95], [-3.84, 6.65, 18.3], [-1.92, 7.76, 19.08], [-1.92, 7.76, 21.44], [-3.84, 8.87, 22.22], [-3.84, 8.87, 24.57], [-3.84, 6.65, 25.36], [7.67, 6.66, 27.71], [-1.92, 7.75, 28.48], [-1.91, 7.74, 30.83], [-3.81, 8.84, 31.7], [-3.83, 6.66, 7.44], [3.85, 0.0, 8.93], [5.77, 1.11, 9.69], [5.77, 1.11, 12.04], [3.85, 2.22, 12.82], [3.84, 2.22, 15.16], [-1.92, 9.98, 15.95], [-1.92, 9.98, 18.3], [5.76, 1.11, 19.08], [5.76, 1.11, 21.44], [3.84, 2.22, 22.22], [3.84, 2.22, 24.57], [3.84, 0.0, 25.36], [-1.94, 9.97, 27.71], [5.75, 1.09, 28.47], [5.75, 1.07, 30.82], [3.85, 2.22, 31.57], [3.85, 0.01, 7.44], [1.93, 3.33, 8.93], [3.85, 4.44, 9.69], [3.85, 4.44, 12.04], [1.93, 5.55, 12.82], [1.92, 5.54, 15.16], [1.92, 3.33, 15.95], [1.92, 3.33, 18.3], [3.84, 4.43, 19.08], [3.84, 4.43, 21.44], [1.92, 5.54, 22.22], [1.92, 5.54, 24.57], [1.92, 3.33, 25.36], [1.91, 3.31, 27.71], [3.81, 4.44, 28.47], [3.8, 4.45, 30.83], [1.89, 5.54, 31.73], [1.93, 3.33, 7.44], [0.01, 6.66, 8.93], [1.93, 7.76, 9.69], [1.93, 7.76, 12.04], [0.01, 8.87, 12.82], [-0.0, 8.87, 15.16], [0.0, 6.65, 15.95], [0.0, 6.65, 18.3], [1.92, 7.76, 19.08], [1.92, 7.76, 21.44], [0.0, 8.87, 22.22], [0.0, 8.87, 24.57], [0.0, 6.65, 25.36], [-0.01, 6.65, 27.69], [1.91, 7.75, 28.48], [1.89, 7.74, 30.83], [-0.01, 8.84, 31.72], [0.01, 6.66, 7.44], [7.69, 0.0, 8.93], [9.61, 1.11, 9.69], [9.61, 1.11, 12.04], [7.69, 2.22, 12.82], [7.68, 2.22, 15.16], [7.68, 0.0, 15.95], [7.68, 0.0, 18.3], [9.6, 1.11, 19.08], [9.6, 1.11, 21.44], [7.68, 2.22, 22.22], [7.68, 2.22, 24.57], [7.68, 0.0, 25.36], [1.92, 9.97, 27.71], [9.6, 1.1, 28.51], [9.6, 1.1, 30.89], [7.65, 2.22, 31.57], [7.69, 0.01, 7.44], [5.77, 3.33, 8.93], [7.69, 4.44, 9.69], [7.69, 4.44, 12.04], [5.77, 5.55, 12.82], [5.76, 5.54, 15.16], [5.76, 3.33, 15.95], [5.76, 3.33, 18.3], [7.68, 4.43, 19.08], [7.68, 4.43, 21.44], [5.76, 5.54, 22.22], [5.76, 5.54, 24.57], [5.76, 3.33, 25.36], [5.75, 3.32, 27.72], [7.69, 4.44, 28.47], [7.7, 4.45, 30.82], [5.75, 5.51, 31.58], [5.77, 3.33, 7.44], [3.85, 6.66, 8.93], [5.77, 7.76, 9.69], [5.77, 7.76, 12.04], [3.85, 8.87, 12.82], [3.84, 8.87, 15.16], [3.84, 6.65, 15.95], [3.84, 6.65, 18.3], [5.76, 7.76, 19.08], [5.76, 7.76, 21.44], [3.84, 8.87, 22.22], [3.84, 8.87, 24.57], [3.84, 6.65, 25.36], [3.84, 6.66, 27.71], [5.75, 7.77, 28.51], [5.75, 7.76, 30.9], [3.79, 8.84, 31.69], [3.85, 6.66, 7.44], [0.02, 3.28, 42.79], [7.19, 0.77, 42.96], [10.13, 0.78, 42.96], [8.65, 3.32, 42.96], [8.64, 4.95, 40.67], [10.09, 2.45, 40.64], [7.23, 2.44, 40.64], [0.02, 4.96, 40.65], [8.66, 1.62, 38.4], [1.46, 4.11, 38.4], [-1.42, 4.11, 38.4], [0.02, 1.62, 38.4], [0.02, 3.32, 36.14], [7.21, 0.77, 36.12], [10.07, 0.81, 36.18], [8.67, 3.3, 36.12], [-2.78, 5.0, 33.9], [-1.37, 2.43, 33.84], [1.4, 2.42, 33.84], [0.04, 4.92, 33.73], [5.78, 3.28, 42.79], [1.43, 0.77, 42.96], [4.37, 0.78, 42.96], [2.89, 3.32, 42.96], [2.88, 4.95, 40.67], [4.33, 2.45, 40.64], [1.47, 2.44, 40.64], [5.78, 4.96, 40.65], [2.9, 1.62, 38.4], [7.22, 4.11, 38.4], [4.34, 4.11, 38.4], [5.78, 1.62, 38.4], [5.77, 3.28, 36.13], [1.48, 0.81, 36.18], [4.34, 0.77, 36.12], [2.88, 3.3, 36.12], [2.82, 4.99, 33.89], [4.32, 2.45, 33.89], [7.22, 2.45, 33.89], [5.76, 4.97, 33.89], [-2.86, 8.27, 42.79], [4.31, 5.76, 42.96], [7.25, 5.77, 42.96], [5.77, 8.3, 42.96], [5.76, 9.93, 40.67], [7.21, 7.44, 40.64], [4.35, 7.43, 40.64], [-2.86, 9.95, 40.65], [5.78, 6.61, 38.4], [-1.42, 9.1, 38.4], [-4.3, 9.1, 38.4], [-2.86, 6.61, 38.4], [-2.83, 8.25, 36.14], [4.32, 5.79, 36.12], [7.24, 5.78, 36.12], [5.78, 8.24, 36.18], [5.77, 9.93, 34.08], [-4.3, 7.5, 33.84], [-1.44, 7.43, 33.72], [-2.91, 9.89, 33.85], [2.9, 8.27, 42.79], [-1.45, 5.76, 42.96], [1.49, 5.77, 42.96], [0.01, 8.3, 42.96], [0.0, 9.93, 40.67], [1.44, 7.44, 40.64], [-1.41, 7.43, 40.64], [2.9, 9.95, 40.65], [0.02, 6.61, 38.4], [4.34, 9.1, 38.4], [1.46, 9.1, 38.4], [2.9, 6.61, 38.4], [2.86, 8.25, 36.14], [-1.4, 5.79, 36.12], [1.43, 5.79, 36.12], [0.02, 8.24, 36.12], [0.01, 9.82, 33.91], [1.48, 7.43, 33.73], [4.33, 7.51, 33.83], [2.93, 9.9, 33.85]], "relaxed_positions_A": [[0.01, 0.0, 8.93], [1.93, 1.11, 9.69], [1.93, 1.11, 12.04], [0.01, 2.22, 12.82], [0.0, 2.22, 15.16], [0.0, 0.0, 15.95], [0.0, 0.0, 18.3], [1.92, 1.11, 19.08], [1.92, 1.11, 21.44], [0.0, 2.22, 22.22], [0.0, 2.22, 24.57], [0.0, 0.0, 25.36], [5.76, 9.97, 27.71], [1.91, 1.1, 28.51], [1.9, 1.09, 30.88], [-0.01, 2.25, 31.71], [0.01, 0.01, 7.44], [-1.91, 3.33, 8.93], [0.01, 4.44, 9.69], [0.01, 4.44, 12.04], [-1.91, 5.55, 12.82], [-1.92, 5.54, 15.16], [-1.92, 3.33, 15.95], [-1.92, 3.33, 18.3], [0.0, 4.43, 19.08], [0.0, 4.43, 21.44], [-1.92, 5.54, 22.22], [-1.92, 5.54, 24.57], [-1.92, 3.33, 25.36], [9.6, 3.32, 27.71], [-0.0, 4.44, 28.48], [-0.01, 4.44, 30.83], [-1.9, 5.56, 31.73], [-1.91, 3.33, 7.44], [-3.83, 6.66, 8.93], [-1.91, 7.76, 9.69], [-1.91, 7.76, 12.04], [-3.83, 8.87, 12.82], [-3.84, 8.87, 15.16], [-3.84, 6.65, 15.95], [-3.84, 6.65, 18.3], [-1.92, 7.76, 19.08], [-1.92, 7.76, 21.44], [-3.84, 8.87, 22.22], [-3.84, 8.87, 24.57], [-3.84, 6.65, 25.36], [7.68, 6.66, 27.71], [-1.92, 7.75, 28.47], [-1.92, 7.75, 30.82], [-3.81, 8.84, 31.72], [-3.83, 6.66, 7.44], [3.85, 0.0, 8.93], [5.77, 1.11, 9.69], [5.77, 1.11, 12.04], [3.85, 2.22, 12.82], [3.84, 2.22, 15.16], [-1.92, 9.98, 15.95], [-1.92, 9.98, 18.3], [5.76, 1.11, 19.08], [5.76, 1.11, 21.44], [3.84, 2.22, 22.22], [3.84, 2.22, 24.57], [3.84, 0.0, 25.36], [-1.93, 9.97, 27.71], [5.76, 1.08, 28.49], [5.75, 1.07, 30.85], [3.84, 2.22, 31.58], [3.85, 0.01, 7.44], [1.93, 3.33, 8.93], [3.85, 4.44, 9.69], [3.85, 4.44, 12.04], [1.93, 5.55, 12.82], [1.92, 5.54, 15.16], [1.92, 3.33, 15.95], [1.92, 3.33, 18.3], [3.84, 4.43, 19.08], [3.84, 4.43, 21.44], [1.92, 5.54, 22.22], [1.92, 5.54, 24.57], [1.92, 3.33, 25.36], [1.91, 3.31, 27.71], [3.82, 4.44, 28.49], [3.8, 4.45, 30.85], [1.88, 5.56, 31.73], [1.93, 3.33, 7.44], [0.01, 6.66, 8.93], [1.93, 7.76, 9.69], [1.93, 7.76, 12.04], [0.01, 8.87, 12.82], [0.0, 8.87, 15.16], [0.0, 6.65, 15.95], [0.0, 6.65, 18.3], [1.92, 7.76, 19.08], [1.92, 7.76, 21.44], [0.0, 8.87, 22.22], [0.0, 8.87, 24.57], [0.0, 6.65, 25.36], [-0.0, 6.65, 27.69], [1.91, 7.75, 28.47], [1.9, 7.75, 30.83], [-0.01, 8.83, 31.72], [0.01, 6.66, 7.44], [7.69, 0.0, 8.93], [9.61, 1.11, 9.69], [9.61, 1.11, 12.04], [7.69, 2.22, 12.82], [7.68, 2.22, 15.16], [7.68, 0.0, 15.95], [7.68, 0.0, 18.3], [9.6, 1.11, 19.08], [9.6, 1.11, 21.44], [7.68, 2.22, 22.22], [7.68, 2.22, 24.57], [7.68, 0.0, 25.36], [1.92, 9.97, 27.71], [9.61, 1.1, 28.51], [9.6, 1.1, 30.89], [7.65, 2.22, 31.58], [7.69, 0.01, 7.44], [5.77, 3.33, 8.93], [7.69, 4.44, 9.69], [7.69, 4.44, 12.04], [5.77, 5.55, 12.82], [5.76, 5.54, 15.16], [5.76, 3.33, 15.95], [5.76, 3.33, 18.3], [7.68, 4.43, 19.08], [7.68, 4.43, 21.44], [5.76, 5.54, 22.22], [5.76, 5.54, 24.57], [5.76, 3.33, 25.36], [5.76, 3.32, 27.73], [7.7, 4.44, 28.49], [7.7, 4.45, 30.85], [5.75, 5.52, 31.58], [5.77, 3.33, 7.44], [3.85, 6.66, 8.93], [5.77, 7.76, 9.69], [5.77, 7.76, 12.04], [3.85, 8.87, 12.82], [3.84, 8.87, 15.16], [3.84, 6.65, 15.95], [3.84, 6.65, 18.3], [5.76, 7.76, 19.08], [5.76, 7.76, 21.44], [3.84, 8.87, 22.22], [3.84, 8.87, 24.57], [3.84, 6.65, 25.36], [3.84, 6.66, 27.71], [5.76, 7.77, 28.51], [5.75, 7.77, 30.89], [3.79, 8.84, 31.71], [3.85, 6.66, 7.44], [0.04, 3.27, 42.79], [7.21, 0.76, 42.95], [10.15, 0.77, 42.95], [8.67, 3.31, 42.95], [8.66, 4.94, 40.66], [10.11, 2.44, 40.64], [7.25, 2.43, 40.64], [0.04, 4.95, 40.64], [8.68, 1.61, 38.39], [1.48, 4.1, 38.39], [-1.4, 4.1, 38.39], [0.04, 1.61, 38.39], [0.02, 3.33, 36.15], [7.22, 0.76, 36.13], [10.07, 0.8, 36.18], [8.68, 3.29, 36.14], [-2.78, 5.0, 33.9], [-1.39, 2.45, 33.86], [1.39, 2.43, 33.86], [0.02, 4.93, 33.74], [5.8, 3.27, 42.79], [1.45, 0.76, 42.95], [4.39, 0.77, 42.95], [2.91, 3.31, 42.95], [2.9, 4.94, 40.66], [4.34, 2.44, 40.64], [1.49, 2.43, 40.64], [5.8, 4.95, 40.64], [2.92, 1.61, 38.39], [7.24, 4.1, 38.39], [4.36, 4.1, 38.39], [5.8, 1.61, 38.39], [5.77, 3.29, 36.15], [1.49, 0.8, 36.19], [4.35, 0.76, 36.13], [2.88, 3.29, 36.13], [2.82, 5.0, 33.9], [4.3, 2.46, 33.9], [7.22, 2.46, 33.91], [5.76, 4.98, 33.9], [-2.84, 8.26, 42.79], [4.33, 5.75, 42.95], [7.27, 5.76, 42.95], [5.79, 8.29, 42.95], [5.78, 9.92, 40.66], [7.23, 7.43, 40.64], [4.37, 7.42, 40.64], [-2.84, 9.94, 40.64], [5.8, 6.6, 38.39], [-1.4, 9.09, 38.39], [-4.28, 9.09, 38.39], [-2.84, 6.6, 38.39], [-2.81, 8.24, 36.17], [4.32, 5.79, 36.13], [7.25, 5.78, 36.13], [5.79, 8.24, 36.19], [5.77, 9.94, 34.08], [-4.29, 7.5, 33.86], [-1.44, 7.44, 33.73], [-2.9, 9.9, 33.87], [2.92, 8.26, 42.79], [-1.43, 5.75, 42.95], [1.51, 5.76, 42.95], [0.03, 8.29, 42.95], [0.02, 9.92, 40.66], [1.46, 7.43, 40.64], [-1.39, 7.42, 40.64], [2.92, 9.94, 40.64], [0.04, 6.6, 38.39], [4.36, 9.09, 38.39], [1.48, 9.09, 38.39], [2.92, 6.6, 38.39], [2.86, 8.24, 36.15], [-1.39, 5.79, 36.12], [1.44, 5.79, 36.12], [0.02, 8.24, 36.11], [0.01, 9.83, 33.91], [1.46, 7.44, 33.74], [4.32, 7.51, 33.86], [2.92, 9.91, 33.86]], "largest_force_eV_per_A": 0.03}, "notes_on_the_results": {"warnings": ["Alone, the slab of Si has states deep in its gap, as a face that isn't fully reconstructed does. Its bare levels, the dipole and the work may therefore be far from a real surface's, and so may the line-up where the crystals hardly bond."]}, "run_times": ["structure search with the learned potential PET-MAD and D3 (233 atoms): 418 s on 16 vCPUs (Intel Xeon).", "r²SCAN+rVV10 potentials and edges of a bulk crystal in our DFT code (2 atoms): 5 s on 16 vCPUs (Intel Xeon).", "HSE06 band edges of a bulk crystal in our DFT code (2 atoms): 6 s on 16 vCPUs (Intel Xeon).", "r²SCAN+rVV10 relaxation of a slab in our DFT code, 3 runs (80 to 233 atoms): 120 to 475 s each on 16 vCPUs (AMD EPYC, Intel Xeon).", "r²SCAN+rVV10 single point of a slab in our DFT code (233 atoms): 821 s on 60 vCPUs (AMD EPYC).", "r²SCAN+rVV10 single point of a slab in our DFT code, 2 runs (80 to 153 atoms): 170 to 236 s each on 16 vCPUs (Intel Xeon)."]}